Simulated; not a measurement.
{"series": "added HX (4.0 per nm², or 2 for each (1×1) cell of the unreconstructed face), on β-Si₃N₄(0001) with 6.0 NH₂ and 6.0 NH per nm²", "what_changes": "the halogen X", "about": "These values are gathered from the members' own records, and the series may have further members that aren't given here. A pair of members is compared in the methods that have both. The methods disagree on it if two put it in opposite orders, each by more than any stated margin, and it's otherwise too close to tell if one is within that margin. Signs are counted likewise. A percentage is null where the mean size is within the margin. Agreement between methods doesn't show that they're right.", "quantities": [{"quantity": "the mean energy of HX(g) → HX(surface, split or whole), in eV", "methods_and_checks": ["r²SCAN+rVV10, on the lowest structures that a search on learned potentials and DFT's relaxations found. A mean or a change counts from the starting surface. RPBE, rev-vdW-DF2 and HSE06 are single points on the r²SCAN+rVV10 structures and lattice, and of those only rev-vdW-DF2 has dispersion. The cell keeps the untreated lattice, so a modified layer can be strained. Energies have no zero-point, thermal or spin–orbit terms, and none is a barrier. These values haven't been checked against measurements."], "members": [{"member": "F", "note": "The added atoms lie on the surface, and break none of its back bonds. Still whole: 0 of the 6 HF. Formed, and still on the surface: 6 NH₃.", "r²SCAN+rVV10": -1.43, "RPBE": -1.19, "rev-vdW-DF2": -1.3, "HSE06": -1.26}, {"member": "Cl", "note": "The added atoms lie on the surface, and break none of its back bonds. Still whole: 0 of the 6 HCl. Formed, and still on the surface: 2 NH₃ (2 bonded to an atom of the surface) and 2 NH₄⁺.", "r²SCAN+rVV10": -1.16, "RPBE": -0.7, "rev-vdW-DF2": -1.09, "HSE06": -0.94}], "agreement": {"margin": 0.03, "all methods": {"on_each_member's_sign": {"agree": 2, "disagree": 0}, "on_each_pair's_order": {"agree": 1, "disagree": 0}}, "RPBE against r²SCAN+rVV10": {"on_each_member's_sign": {"agree": 2, "disagree": 0}, "on_each_pair's_order": {"agree": 1, "disagree": 0}, "mean_difference": 0.35, "mean_absolute_difference_as_percent_of_the_mean_size": 27.0, "mean_absolute_difference_in_changes_between_members_as_percent_of_their_mean_size": 81.5}, "rev-vdW-DF2 against r²SCAN+rVV10": {"on_each_member's_sign": {"agree": 2, "disagree": 0}, "on_each_pair's_order": {"agree": 1, "disagree": 0}, "mean_difference": 0.1, "mean_absolute_difference_as_percent_of_the_mean_size": 7.7, "mean_absolute_difference_in_changes_between_members_as_percent_of_their_mean_size": 22.2}, "HSE06 against r²SCAN+rVV10": {"on_each_member's_sign": {"agree": 2, "disagree": 0}, "on_each_pair's_order": {"agree": 1, "disagree": 0}, "mean_difference": 0.195, "mean_absolute_difference_as_percent_of_the_mean_size": 15.1, "mean_absolute_difference_in_changes_between_members_as_percent_of_their_mean_size": 18.5}}}, {"quantity": "the rise of the vacuum level over the slab's inside, in eV", "methods_and_checks": ["r²SCAN+rVV10, on the lowest structures that a search on learned potentials and DFT's relaxations found. A mean or a change counts from the starting surface. RPBE, rev-vdW-DF2 and HSE06 are single points on the r²SCAN+rVV10 structures and lattice, and of those only rev-vdW-DF2 has dispersion. The cell keeps the untreated lattice, so a modified layer can be strained. Energies have no zero-point, thermal or spin–orbit terms, and none is a barrier. These values haven't been checked against measurements."], "members": [{"member": "F", "r²SCAN+rVV10": 0.87, "RPBE": 0.85, "rev-vdW-DF2": 0.84, "HSE06": 0.93}, {"member": "Cl", "r²SCAN+rVV10": 1.43, "RPBE": 1.42, "rev-vdW-DF2": 1.38, "HSE06": 1.47}], "agreement": {"margin": 0.03, "all methods": {"on_each_member's_sign": {"agree": 2, "disagree": 0}, "on_each_pair's_order": {"agree": 1, "disagree": 0}}, "RPBE against r²SCAN+rVV10": {"on_each_member's_sign": {"agree": 2, "disagree": 0}, "on_each_pair's_order": {"agree": 1, "disagree": 0}, "mean_difference": -0.015, "mean_absolute_difference_as_percent_of_the_mean_size": 1.3, "mean_absolute_difference_in_changes_between_members_as_percent_of_their_mean_size": 1.8}, "rev-vdW-DF2 against r²SCAN+rVV10": {"on_each_member's_sign": {"agree": 2, "disagree": 0}, "on_each_pair's_order": {"agree": 1, "disagree": 0}, "mean_difference": -0.04, "mean_absolute_difference_as_percent_of_the_mean_size": 3.5, "mean_absolute_difference_in_changes_between_members_as_percent_of_their_mean_size": 3.6}, "HSE06 against r²SCAN+rVV10": {"on_each_member's_sign": {"agree": 2, "disagree": 0}, "on_each_pair's_order": {"agree": 1, "disagree": 0}, "mean_difference": 0.05, "mean_absolute_difference_as_percent_of_the_mean_size": 4.3, "mean_absolute_difference_in_changes_between_members_as_percent_of_their_mean_size": 3.6}}}, {"quantity": "the energy to take off NH₃(g), in eV", "methods_and_checks": ["r²SCAN+rVV10. Each value is one local removal from the lowest structure that a search found, with ligands from within 5 Å. What stays behind was only relaxed, so a value is an upper bound, and can jump by several eV between members with the atom that was within reach and how well its hole heals. All the methods share those structures, so their agreement doesn't make such a jump a trend in etching. None has been checked against a measurement. RPBE, rev-vdW-DF2 and HSE06 are single points on the r²SCAN+rVV10 structures and lattice, and of those only rev-vdW-DF2 has dispersion. The cell keeps the untreated lattice, so a modified layer can be strained. Energies have no zero-point, thermal or spin–orbit terms, and none is a barrier."], "members": [{"member": "F", "note": "Bonds cut: none. It had 3 of its 3 ligands already.", "r²SCAN+rVV10": 0.42, "RPBE": 0.07, "rev-vdW-DF2": 0.38, "HSE06": 0.22}, {"member": "Cl", "note": "Bonds cut: 1 N–H. It had 3 of its 3 ligands already. With the rest in its lowest known form it would be 0.94 eV in r²SCAN+rVV10.", "r²SCAN+rVV10": 1.59, "RPBE": 1.17, "rev-vdW-DF2": 1.52, "HSE06": 1.49}], "agreement": {"margin": 0.03, "all methods": {"on_each_member's_sign": {"agree": 2, "disagree": 0}, "on_each_pair's_order": {"agree": 1, "disagree": 0}}, "RPBE against r²SCAN+rVV10": {"on_each_member's_sign": {"agree": 2, "disagree": 0}, "on_each_pair's_order": {"agree": 1, "disagree": 0}, "mean_difference": -0.385, "mean_absolute_difference_as_percent_of_the_mean_size": 38.3, "mean_absolute_difference_in_changes_between_members_as_percent_of_their_mean_size": 6.0}, "rev-vdW-DF2 against r²SCAN+rVV10": {"on_each_member's_sign": {"agree": 2, "disagree": 0}, "on_each_pair's_order": {"agree": 1, "disagree": 0}, "mean_difference": -0.055, "mean_absolute_difference_as_percent_of_the_mean_size": 5.5, "mean_absolute_difference_in_changes_between_members_as_percent_of_their_mean_size": 2.6}, "HSE06 against r²SCAN+rVV10": {"on_each_member's_sign": {"agree": 2, "disagree": 0}, "on_each_pair's_order": {"agree": 1, "disagree": 0}, "mean_difference": -0.15, "mean_absolute_difference_as_percent_of_the_mean_size": 14.9, "mean_absolute_difference_in_changes_between_members_as_percent_of_their_mean_size": 8.5}}}]}